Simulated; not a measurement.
{"series": "Reactions of SiCl4 in the gas: abstraction at Si–Cl", "what_changes": "the other molecule", "about": "These values are gathered from the members' own records, and the series may have further members that aren't given here. A pair of members is compared in the methods that have both. The methods disagree on it if two put it in opposite orders, each by more than any stated margin, and it's otherwise too close to tell if one is within that margin. Signs are counted likewise. A percentage is null where the mean size is within the margin. Agreement between methods doesn't show that they're right.", "quantities": [{"quantity": "the reaction's enthalpy at 298 K, in kJ/mol", "methods_and_checks": ["Single points in def2-TZVPD in PySCF, on ωB97X-D3(BJ) structures (or in a few cases ωB97X-V's) that the learned potential OrbMol-v2 proposed, with harmonic thermal terms. Each is one reaction of free molecules in the gas, which was listed by rule, and the pair may react faster in another way. Against measurements on small molecules, ωB97M-V missed three of our five marks. Its reaction enthalpies are off by 7 kJ/mol on average (8%) in 27 cases with no transition metal, which passed, and by 20 (24%) in 14 with one, which missed. Its 16 rates of abstraction are off threefold on average, which passed. Its 12 other rates are off twentyfold, and their changes between like cases by 106%, which missed. The worst are its only two of transition metals: Ti(NMe2)4 with NH3 is ten million times too slow, for no known reason, and Fe(CO)4 with H2, which changes spin, 20,000 times too fast. Its 20 activation energies are off by 7 kJ/mol (42%), which missed. In that order CCSD(T), which lacks that Ti case, is off by 6%, 16%, elevenfold, eightfold and 21%. Four more cases have no calculated rate. Nearly all the rates are of silanes and germanes, and none is of Mo, W, Ru, Rh or Ir, nor of an exchange between centres, a silylation, an addition to an oxo or a transfer of O."], "members": [{"member": "SiCl4 + CH3 → SiCl3 + CH3Cl", "ωB97M-V": 109.3, "PW6B95-D3(BJ)": 95.3, "PBE0-D3(BJ)": 95.6, "r²SCAN-D4": 108.2}, {"member": "SiCl4 + GeH3 → SiCl3 + GeH3Cl", "ωB97M-V": 56.2, "PW6B95-D3(BJ)": 41.0, "PBE0-D3(BJ)": 41.3, "r²SCAN-D4": 42.2}, {"member": "SiCl4 + H → SiCl3 + HCl", "ωB97M-V": 33.0, "PW6B95-D3(BJ)": 21.3, "PBE0-D3(BJ)": 23.5, "r²SCAN-D4": 17.1}, {"member": "SiCl4 + SiH3 → SiCl3 + SiH3Cl", "ωB97M-V": 2.6, "PW6B95-D3(BJ)": -4.6, "PBE0-D3(BJ)": -0.6, "r²SCAN-D4": -0.2}], "agreement": {"margin": 4.0, "all methods": {"on_each_member's_sign": {"agree": 3, "disagree": 0, "too_close_to_tell": 1}, "on_each_pair's_order": {"agree": 6, "disagree": 0}}, "PW6B95-D3(BJ) against ωB97M-V": {"on_each_member's_sign": {"agree": 3, "disagree": 0, "too_close_to_tell": 1}, "on_each_pair's_order": {"agree": 6, "disagree": 0}, "mean_difference": -12.0, "mean_absolute_difference_as_percent_of_the_mean_size": 23.9, "mean_absolute_difference_in_changes_between_members_as_percent_of_their_mean_size": 7.7}, "PBE0-D3(BJ) against ωB97M-V": {"on_each_member's_sign": {"agree": 3, "disagree": 0, "too_close_to_tell": 1}, "on_each_pair's_order": {"agree": 6, "disagree": 0}, "mean_difference": -10.3, "mean_absolute_difference_as_percent_of_the_mean_size": 20.5, "mean_absolute_difference_in_changes_between_members_as_percent_of_their_mean_size": 11.4}, "r²SCAN-D4 against ωB97M-V": {"on_each_member's_sign": {"agree": 3, "disagree": 0, "too_close_to_tell": 1}, "on_each_pair's_order": {"agree": 6, "disagree": 0}, "mean_difference": -8.45, "mean_absolute_difference_as_percent_of_the_mean_size": 16.8, "mean_absolute_difference_in_changes_between_members_as_percent_of_their_mean_size": 16.2}}}, {"quantity": "the enthalpy of the fastest path's highest saddle over the free reactants at 298 K, in kJ/mol", "methods_and_checks": ["Single points in def2-TZVPD in PySCF, on ωB97X-D3(BJ) structures (or in a few cases ωB97X-V's) that the learned potential OrbMol-v2 proposed, with harmonic thermal terms. Each is one reaction of free molecules in the gas, which was listed by rule, and the pair may react faster in another way. Against measurements on small molecules, ωB97M-V missed three of our five marks. Its reaction enthalpies are off by 7 kJ/mol on average (8%) in 27 cases with no transition metal, which passed, and by 20 (24%) in 14 with one, which missed. Its 16 rates of abstraction are off threefold on average, which passed. Its 12 other rates are off twentyfold, and their changes between like cases by 106%, which missed. The worst are its only two of transition metals: Ti(NMe2)4 with NH3 is ten million times too slow, for no known reason, and Fe(CO)4 with H2, which changes spin, 20,000 times too fast. Its 20 activation energies are off by 7 kJ/mol (42%), which missed. In that order CCSD(T), which lacks that Ti case, is off by 6%, 16%, elevenfold, eightfold and 21%. Four more cases have no calculated rate. Nearly all the rates are of silanes and germanes, and none is of Mo, W, Ru, Rh or Ir, nor of an exchange between centres, a silylation, an addition to an oxo or a transfer of O."], "members": [{"member": "SiCl4 + CH3 → SiCl3 + CH3Cl", "ωB97M-V": 132.8, "PW6B95-D3(BJ)": 113.0, "PBE0-D3(BJ)": 109.0, "r²SCAN-D4": 111.6}, {"member": "SiCl4 + GeH3 → SiCl3 + GeH3Cl", "ωB97M-V": 90.1, "PW6B95-D3(BJ)": 67.5, "PBE0-D3(BJ)": 63.5, "r²SCAN-D4": 60.7}, {"member": "SiCl4 + H → SiCl3 + HCl", "ωB97M-V": 83.4, "PW6B95-D3(BJ)": 66.7, "PBE0-D3(BJ)": 61.0, "r²SCAN-D4": 47.8}, {"member": "SiCl4 + SiH3 → SiCl3 + SiH3Cl", "ωB97M-V": 70.9, "PW6B95-D3(BJ)": 55.1, "PBE0-D3(BJ)": 52.5, "r²SCAN-D4": 49.7}], "agreement": {"margin": 4.0, "all methods": {"on_each_member's_sign": {"agree": 4, "disagree": 0}, "on_each_pair's_order": {"agree": 4, "disagree": 0, "too_close_to_tell": 2}}, "PW6B95-D3(BJ) against ωB97M-V": {"on_each_member's_sign": {"agree": 4, "disagree": 0}, "on_each_pair's_order": {"agree": 5, "disagree": 0, "too_close_to_tell": 1}, "mean_difference": -18.7, "mean_absolute_difference_as_percent_of_the_mean_size": 19.9, "mean_absolute_difference_in_changes_between_members_as_percent_of_their_mean_size": 12.2}, "PBE0-D3(BJ) against ωB97M-V": {"on_each_member's_sign": {"agree": 4, "disagree": 0}, "on_each_pair's_order": {"agree": 5, "disagree": 0, "too_close_to_tell": 1}, "mean_difference": -22.8, "mean_absolute_difference_as_percent_of_the_mean_size": 24.2, "mean_absolute_difference_in_changes_between_members_as_percent_of_their_mean_size": 13.5}, "r²SCAN-D4 against ωB97M-V": {"on_each_member's_sign": {"agree": 4, "disagree": 0}, "on_each_pair's_order": {"agree": 5, "disagree": 0, "too_close_to_tell": 1}, "mean_difference": -26.9, "mean_absolute_difference_as_percent_of_the_mean_size": 28.5, "mean_absolute_difference_in_changes_between_members_as_percent_of_their_mean_size": 26.7}}}]}